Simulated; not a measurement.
{"material": "P2₁/c ZrO₂(110) on P2₁2₁2₁ BaGeO₃(001)", "family": "junctions of semiconductors and insulators", "design": {"substrate": "BaGeO3", "film": "ZrO2", "fit": 1}, "method": "One abrupt interface between two stoichiometric slabs in vacuum, at 0 K, with the film strained to the substrate. Indices are on the axes of each space group's standard setting. Each crystal was relaxed beforehand in r²SCAN+rVV10 in VASP. The learned potential PET-MAD ranked its faces and endings, and with D3 chose the arrangement, and but for magnetic metals and some other magnets set the film's thinning and inner displacements and each slab's far face, which DFT holds as they are. r²SCAN+rVV10 in our DFT code (PAW, 480 eV, dipole correction) relaxed up to 6 Å on each side of the interface, and the same atoms of each slab alone, for up to three pairs of endings. The values are those of the pair with the highest work of separation less the cost of its two cuts, which is the potential's less what the bare slabs gain in DFT. Band edges are those of the unstrained bulk crystals in HSE06, plus any spin–orbit shift from r²SCAN in VASP, lined up by the atoms' potentials in each slab's middle, and followed to the interface along any field there.", "check_against_measurements": {"summary": "The valence offsets were compared with published measurements on 103 pairs, whatever face was measured, and the conduction offsets on 40, many of them derived from measured gaps. They were 0.91 and 0.93 eV off (root mean square). Half of the valence offsets were within 0.38 eV, but 19 missed by over 1 eV, and the worst by 3.9 eV. Sorted afterwards, those with a face that is said to be made neutral by a partly filled plane, or with a warning of a field, did no better than predicting no change, and those with a gap of over 6 eV were about 1.2 eV off. The work and the dipole are unchecked. About a fifth of the library was added after this comparison: most of its magnets, ordered alloys and semimetals, every crystal of over 24 atoms, and those with Pr, Nd or a noble gas.", "properties": {"valence offset": {"bar": "missed, with a mean error in a change of 0.92 eV, against a bar of 0.35 and 1.76 for predicting no change", "least_change_taken_as_resolved": "0.95 eV"}, "conduction offset": {"bar": "missed, with a mean error in a change of 0.70 eV, against a bar of 0.35 and 1.42 for predicting no change", "least_change_taken_as_resolved": "0.95 eV"}}}, "warnings": ["Nothing tests how far the two crystals would react in time, or whether this interface could be grown. Other faces, endings or oxygen contents can give very different values."], "caution": "Some of these results are doubtful; see the notes after them.", "substrate": {"formula": "BaGeO3", "space_group": "P2_12_12_1", "lattice_lengths_A": [4.594, 5.7, 12.793], "face": "(001)", "cells_in_the_ending": 1, "outer_planes_before_relaxing": "O, Ba at 0.5 Å, GeO at 1.2 Å, O at 1.6 Å", "on_the_relaxed_bare_face": "each element's outermost atom lies at a depth of 0.0 Å for O, 0.4 Å for Ba and 1.1 Å for Ge", "hse06_gap_eV": 5.51, "r2scan_rvv10_gap_without_spin_orbit_coupling_eV": 4.32, "spin_orbit_coupling_included": true, "bare_ionisation_energy_eV": 6.62, "bare_electron_affinity_eV": 1.11}, "film": {"formula": "ZrO2", "space_group": "P2_1/c", "lattice_lengths_A": [5.141, 5.22, 5.318], "face": "(110)", "cells_in_the_ending": 1, "outer_planes_before_relaxing": "ZrO₃, Zr at 0.5 Å, O at 0.8 Å, O at 1.5 Å", "on_the_relaxed_bare_face": "each element's outermost atom lies at a depth of 0.0 Å for O and 0.4 Å for Zr", "note": "The lattice lengths are the unstrained crystal's, and the bare levels the strained film's.", "hse06_gap_eV": 5.2, "r2scan_rvv10_gap_without_spin_orbit_coupling_eV": 4.13, "spin_orbit_coupling_included": true, "bare_ionisation_energy_eV": 6.97, "bare_electron_affinity_eV": 1.77}, "fit": "2 cells of ZrO₂(110) on 3 of BaGeO₃(001), with [1-10] along [110], in 78.6 Å² and 210 atoms; the film is strained by +1.7% and −0.3% in the plane and −0.3% along its normal", "values": {"valence_offset_eV": 1.16, "conduction_offset_eV": 0.86, "work_of_separation_J_per_m2": 1.22, "shortest_distance_across_A": 2.19, "interface_dipole_eV": 1.51, "alignment": "staggered (type II), with the lower conduction edge in BaGeO₃ and the higher valence edge in ZrO₂"}, "standard_errors": {}, "definitions": {"valence_offset_eV": "The film's valence edge less the substrate's.", "conduction_offset_eV": "The film's conduction edge less the substrate's.", "work_of_separation_J_per_m2": "The energy to part the interface into two relaxed slabs, with the film still strained.", "shortest_distance_across_A": "The shortest distance between an atom of the substrate and one of the film.", "interface_dipole_eV": "How far joining raises the film's levels against the substrate's, from where a common vacuum level puts them."}, "search": ["the learned potential PET-MAD, with D3's dispersion, relaxed 32 placings, and has a work of separation of 1.28 J/m² for this one", "BaGeO₃ ends, before relaxing and in one cell of its face, in O, Ba at 0.5 Å, GeO at 1.2 Å, O at 1.6 Å", "ZrO₂ ends, before relaxing and in one cell of its face, in ZrO₃, Zr at 0.5 Å, O at 0.8 Å, O at 1.5 Å"], "other_endings": [], "bonding": "shortest distance across 2.19 Å (Zr–O, the film's atom first); contacts within 1.17 times their covalent radii and 0.7 Å of both atoms' shortest: Zr–O 5.1 per nm² at 2.19–2.27 Å, O–Ba 8.9 per nm² at 2.49–3.14 Å", "structure": {"cell_A": [[4.594, 5.7, 0.0], [-9.187, 5.7, 0.0], [0.0, 0.0, 50.4]], "symbols": "O Ba O Ge O O Ge O Ba O O Ba O Ge O O Ge O Ba O O Ba O Ge O O Ge O Ba O O Ba O Ge O O Ge O Ba O O Ba O Ge O O Ge O Ba O O Ba O Ge O O Ge O Ba O O Ba O Ge O O Ge O Ba O O Ba O Ge O O Ge O Ba O O Ba O Ge O O Ge O Ba O O O O Zr Zr O O Zr Zr O O O O O O Zr Zr O O Zr Zr O O O O O O Zr Zr O O Zr Zr O O O O O O Zr Zr O O Zr Zr O O O O O O Zr Zr O O Zr Zr O O O O O O Zr Zr O O Zr Zr O O O O O O Zr Zr O O Zr Zr O O O O O O Zr Zr O O Zr Zr O O O O O O Zr Zr O O Zr Zr O O O O O O Zr Zr O O Zr Zr O O O", "substrate_atoms": 90, "positions_from_the_learned_potential_A": [[-8.11, 5.24, 7.34], [-1.29, 6.71, 7.74], [-3.52, 8.0, 8.27], [-3.81, 9.69, 8.45], [-5.61, 4.01, 8.79], [-3.31, 10.13, 10.15], [-6.13, 4.56, 10.42], [-1.24, 6.27, 10.5], [-3.6, 7.5, 11.23], [-1.19, 9.2, 11.73], [-3.42, 6.34, 13.6], [-5.63, 4.67, 14.08], [-3.4, 9.15, 14.73], [-3.11, 7.45, 14.88], [-1.32, 7.35, 15.2], [-3.62, 6.9, 16.52], [-0.81, 6.8, 16.84], [-5.69, 5.1, 16.99], [-3.34, 9.58, 17.64], [-1.13, 7.91, 18.12], [-8.39, 5.54, 19.79], [-1.21, 7.01, 20.49], [-3.13, 8.53, 20.31], [-3.68, 9.99, 20.98], [-4.84, 5.27, 22.51], [-7.52, 5.15, 22.33], [-6.24, 4.57, 23.44], [-0.59, 5.67, 24.56], [-3.36, 6.91, 24.33], [-1.5, 8.57, 23.44], [1.08, 5.24, 7.34], [-5.88, 6.71, 7.74], [1.07, 2.3, 8.27], [0.78, 3.98, 8.45], [-5.61, 9.71, 8.79], [1.28, 4.43, 10.15], [3.06, 4.56, 10.42], [-5.83, 6.27, 10.5], [1.0, 1.8, 11.23], [-5.78, 9.2, 11.73], [-8.02, 6.34, 13.6], [3.55, 4.67, 14.08], [1.2, 3.45, 14.73], [-7.7, 7.45, 14.88], [-5.92, 7.35, 15.2], [-8.21, 6.9, 16.52], [-5.4, 6.8, 16.84], [3.49, 5.1, 16.99], [1.26, 3.88, 17.64], [-5.72, 7.91, 18.12], [0.99, 5.62, 21.34], [-5.88, 7.03, 20.45], [1.18, 2.9, 20.35], [1.03, 3.94, 21.7], [-5.22, 9.46, 21.71], [1.91, 3.54, 23.24], [-5.67, 9.97, 23.38], [-6.43, 5.73, 24.72], [0.52, 1.63, 24.68], [-4.79, 9.13, 24.62], [-3.52, 5.24, 7.34], [-1.29, 1.01, 7.74], [-3.52, 2.3, 8.27], [-3.81, 3.98, 8.45], [-1.01, 4.01, 8.79], [-3.31, 4.43, 10.15], [-1.53, 4.56, 10.42], [3.35, 6.27, 10.5], [1.0, 7.5, 11.23], [-1.19, 3.5, 11.73], [1.17, 6.34, 13.6], [-1.04, 4.67, 14.08], [-3.4, 3.45, 14.73], [1.49, 7.45, 14.88], [-1.32, 1.65, 15.2], [0.98, 6.9, 16.52], [-0.81, 1.1, 16.84], [-1.1, 5.1, 16.99], [-3.34, 3.88, 17.64], [-1.13, 2.21, 18.12], [-3.55, 5.43, 19.95], [-1.16, 1.35, 20.57], [-3.54, 2.85, 21.26], [-3.59, 4.56, 21.42], [-0.49, 3.31, 22.5], [-2.26, 5.26, 22.45], [-1.3, 4.37, 23.67], [3.39, 5.98, 23.32], [1.04, 7.26, 23.59], [-2.12, 3.26, 24.69], [-4.14, 4.08, 43.06], [-1.94, 2.8, 43.01], [-2.76, 6.78, 42.91], [0.75, 7.71, 42.68], [-2.14, 4.89, 42.56], [-0.22, 5.86, 42.75], [-2.6, 9.43, 41.52], [-5.35, 4.7, 41.46], [-3.54, 7.59, 41.29], [-0.13, 8.34, 41.07], [-0.92, 3.99, 40.99], [-3.26, 5.32, 40.87], [-2.29, 7.32, 39.52], [0.03, 5.96, 39.45], [-5.53, 4.34, 39.35], [-1.91, 5.11, 39.21], [-0.16, 8.06, 39.02], [-2.96, 3.34, 38.83], [-0.59, 3.96, 38.01], [-3.42, 7.83, 37.75], [-1.63, 2.23, 37.56], [-2.59, 5.86, 37.46], [0.98, 7.08, 37.34], [-1.29, 8.54, 37.29], [-4.89, 4.79, 35.89], [-2.57, 3.4, 35.85], [-3.59, 7.48, 35.72], [0.05, 8.26, 35.63], [-2.76, 5.5, 35.43], [-0.99, 6.52, 35.18], [1.4, 7.12, 34.38], [-1.43, 2.44, 34.12], [0.36, 5.39, 33.93], [-5.19, 3.32, 33.84], [-1.62, 4.54, 33.71], [-3.89, 6.0, 33.66], [-2.89, 7.95, 32.27], [-0.57, 6.56, 32.22], [-1.6, 2.09, 32.09], [-2.56, 5.72, 32.0], [-0.76, 8.66, 31.8], [-3.59, 3.98, 31.55], [-1.23, 4.61, 30.72], [0.56, 5.58, 30.51], [-2.27, 2.83, 30.32], [-3.27, 6.46, 30.23], [0.37, 7.67, 30.11], [-1.9, 9.17, 30.04], [-5.49, 5.42, 28.66], [-3.27, 3.89, 28.55], [0.52, 5.27, 28.47], [-0.65, 8.83, 28.32], [-3.43, 6.12, 28.18], [-1.55, 7.01, 28.08], [0.64, 7.69, 26.71], [-2.12, 3.05, 26.89], [-0.39, 5.87, 26.8], [-6.07, 3.84, 26.7], [-2.34, 5.19, 26.59], [-4.57, 6.76, 26.53], [0.46, 1.23, 43.06], [-6.54, 5.65, 43.01], [1.83, 3.93, 42.91], [-3.84, 10.56, 42.68], [-6.74, 7.74, 42.56], [-4.82, 8.7, 42.75], [1.99, 6.58, 41.52], [-0.76, 1.85, 41.46], [1.06, 4.74, 41.29], [-4.72, 11.19, 41.07], [-5.52, 6.84, 40.99], [1.34, 2.47, 40.87], [2.3, 4.47, 39.52], [-4.56, 8.81, 39.45], [-0.94, 1.49, 39.35], [-6.5, 7.96, 39.21], [-4.76, 10.91, 39.02], [-7.56, 6.19, 38.83], [-5.19, 6.81, 38.01], [1.17, 4.98, 37.75], [-6.23, 5.08, 37.56], [2.0, 3.01, 37.46], [-3.61, 9.93, 37.34], [3.3, 5.69, 37.29], [-0.29, 1.94, 35.89], [-7.16, 6.25, 35.85], [1.0, 4.63, 35.72], [-4.55, 11.11, 35.63], [1.84, 2.65, 35.43], [-5.59, 9.37, 35.18], [-3.19, 9.97, 34.38], [-6.02, 5.29, 34.12], [-4.23, 8.24, 33.93], [-0.6, 0.47, 33.84], [-6.21, 7.39, 33.71], [0.7, 3.15, 33.66], [1.7, 5.1, 32.27], [-5.17, 9.41, 32.22], [-6.19, 4.94, 32.09], [2.04, 2.87, 32.0], [3.83, 5.81, 31.8], [-8.19, 6.83, 31.55], [-5.82, 7.46, 30.72], [-4.03, 8.46, 30.51], [-6.86, 5.7, 30.31], [1.35, 3.6, 30.22], [-4.23, 10.54, 30.1], [2.69, 6.32, 30.04], [-0.94, 2.58, 28.67], [-7.83, 6.81, 28.61], [-4.06, 8.19, 28.47], [-0.62, 0.39, 28.3], [1.17, 3.23, 28.15], [2.98, 4.27, 27.98], [-3.95, 10.73, 26.86], [-6.57, 5.78, 26.89], [-4.99, 8.87, 26.79], [-1.32, 1.19, 26.58], [-6.87, 7.97, 26.57], [-0.05, 3.77, 26.51]], "relaxed_positions_A": [[-8.11, 5.24, 7.34], [-1.29, 6.71, 7.74], [-3.52, 8.0, 8.27], [-3.81, 9.69, 8.45], [-5.61, 4.01, 8.79], [-3.31, 10.13, 10.15], [-6.13, 4.56, 10.42], [-1.24, 6.27, 10.5], [-3.6, 7.5, 11.23], [-1.19, 9.2, 11.73], [-3.42, 6.34, 13.6], [-5.63, 4.67, 14.08], [-3.4, 9.15, 14.73], [-3.11, 7.45, 14.88], [-1.32, 7.35, 15.2], [-3.62, 6.9, 16.52], [-0.81, 6.8, 16.84], [-5.69, 5.1, 16.99], [-3.34, 9.58, 17.64], [-1.13, 7.91, 18.12], [-8.39, 5.58, 19.75], [-1.21, 7.07, 20.53], [-3.14, 8.58, 20.27], [-3.69, 10.04, 20.95], [-4.85, 5.28, 22.46], [-7.53, 5.2, 22.3], [-6.26, 4.59, 23.4], [-0.57, 5.69, 24.52], [-3.37, 6.89, 24.32], [-1.53, 8.58, 23.35], [1.08, 5.24, 7.34], [-5.88, 6.71, 7.74], [1.07, 2.3, 8.27], [0.78, 3.98, 8.45], [-5.61, 9.71, 8.79], [1.28, 4.43, 10.15], [3.06, 4.56, 10.42], [-5.83, 6.27, 10.5], [1.0, 1.8, 11.23], [-5.78, 9.2, 11.73], [-8.02, 6.34, 13.6], [3.55, 4.67, 14.08], [1.2, 3.45, 14.73], [-7.7, 7.45, 14.88], [-5.92, 7.35, 15.2], [-8.21, 6.9, 16.52], [-5.4, 6.8, 16.84], [3.49, 5.1, 16.99], [1.26, 3.88, 17.64], [-5.72, 7.91, 18.12], [0.98, 5.64, 21.32], [-5.9, 7.06, 20.46], [1.18, 2.93, 20.32], [1.03, 3.96, 21.68], [-5.24, 9.52, 21.67], [1.91, 3.54, 23.2], [-5.68, 10.0, 23.35], [-6.41, 5.74, 24.69], [0.51, 1.64, 24.68], [-4.79, 9.15, 24.58], [-3.52, 5.24, 7.34], [-1.29, 1.01, 7.74], [-3.52, 2.3, 8.27], [-3.81, 3.98, 8.45], [-1.01, 4.01, 8.79], [-3.31, 4.43, 10.15], [-1.53, 4.56, 10.42], [3.35, 6.27, 10.5], [1.0, 7.5, 11.23], [-1.19, 3.5, 11.73], [1.17, 6.34, 13.6], [-1.04, 4.67, 14.08], [-3.4, 3.45, 14.73], [1.49, 7.45, 14.88], [-1.32, 1.65, 15.2], [0.98, 6.9, 16.52], [-0.81, 1.1, 16.84], [-1.1, 5.1, 16.99], [-3.34, 3.88, 17.64], [-1.13, 2.21, 18.12], [-3.54, 5.47, 19.92], [-1.18, 1.37, 20.59], [-3.53, 2.88, 21.2], [-3.58, 4.58, 21.39], [-0.49, 3.32, 22.48], [-2.26, 5.28, 22.43], [-1.29, 4.39, 23.65], [3.36, 6.01, 23.31], [1.02, 7.32, 23.57], [-2.11, 3.28, 24.67], [-4.13, 4.1, 43.03], [-1.93, 2.82, 42.98], [-2.75, 6.8, 42.89], [0.76, 7.72, 42.65], [-2.13, 4.91, 42.53], [-0.21, 5.87, 42.72], [-2.59, 9.45, 41.49], [-5.34, 4.72, 41.43], [-3.53, 7.61, 41.27], [-0.12, 8.35, 41.04], [-0.91, 4.01, 40.96], [-3.25, 5.34, 40.84], [-2.28, 7.34, 39.49], [0.04, 5.98, 39.42], [-5.52, 4.36, 39.32], [-1.9, 5.13, 39.19], [-0.15, 8.08, 38.99], [-2.95, 3.36, 38.8], [-0.58, 3.98, 37.98], [-3.41, 7.85, 37.72], [-1.62, 2.25, 37.53], [-2.58, 5.88, 37.44], [0.99, 7.1, 37.31], [-1.28, 8.56, 37.26], [-4.88, 4.81, 35.87], [-2.56, 3.42, 35.82], [-3.58, 7.49, 35.69], [0.06, 8.28, 35.6], [-2.75, 5.52, 35.41], [-0.98, 6.54, 35.15], [1.41, 7.14, 34.35], [-1.42, 2.46, 34.1], [0.37, 5.41, 33.9], [-5.18, 3.34, 33.81], [-1.61, 4.56, 33.68], [-3.88, 6.02, 33.63], [-2.88, 7.97, 32.24], [-0.56, 6.58, 32.19], [-1.59, 2.1, 32.06], [-2.54, 5.73, 31.97], [-0.75, 8.68, 31.78], [-3.58, 4.0, 31.52], [-1.22, 4.62, 30.67], [0.57, 5.6, 30.49], [-2.25, 2.85, 30.29], [-3.25, 6.47, 30.2], [0.38, 7.69, 30.07], [-1.89, 9.19, 30.01], [-5.47, 5.43, 28.63], [-3.25, 3.91, 28.51], [0.54, 5.29, 28.44], [-0.64, 8.86, 28.31], [-3.41, 6.14, 28.15], [-1.54, 7.03, 28.05], [0.66, 7.71, 26.65], [-2.1, 3.07, 26.87], [-0.37, 5.89, 26.77], [-6.07, 3.85, 26.68], [-2.33, 5.21, 26.55], [-4.56, 6.77, 26.5], [0.47, 1.25, 43.03], [-6.53, 5.67, 42.98], [1.84, 3.95, 42.89], [-3.83, 10.57, 42.65], [-6.73, 7.76, 42.53], [-4.81, 8.72, 42.72], [2.0, 6.6, 41.49], [-0.75, 1.87, 41.43], [1.07, 4.76, 41.27], [-4.71, 11.2, 41.04], [-5.5, 6.86, 40.96], [1.35, 2.49, 40.84], [2.31, 4.49, 39.49], [-4.55, 8.83, 39.42], [-0.92, 1.51, 39.32], [-6.49, 7.98, 39.19], [-4.74, 10.93, 38.99], [-7.55, 6.21, 38.8], [-5.18, 6.83, 37.98], [1.18, 5.0, 37.72], [-6.22, 5.1, 37.53], [2.01, 3.03, 37.44], [-3.6, 9.95, 37.31], [3.31, 5.71, 37.26], [-0.28, 1.96, 35.87], [-7.15, 6.27, 35.82], [1.01, 4.64, 35.69], [-4.54, 11.12, 35.6], [1.85, 2.67, 35.41], [-5.58, 9.39, 35.15], [-3.18, 9.99, 34.35], [-6.01, 5.31, 34.1], [-4.22, 8.26, 33.9], [-0.59, 0.49, 33.81], [-6.2, 7.41, 33.68], [0.71, 3.17, 33.63], [1.71, 5.12, 32.24], [-5.16, 9.43, 32.19], [-6.18, 4.95, 32.06], [2.05, 2.88, 31.97], [3.84, 5.83, 31.78], [-8.18, 6.85, 31.52], [-5.8, 7.47, 30.68], [-4.03, 8.47, 30.49], [-6.85, 5.72, 30.29], [1.36, 3.62, 30.19], [-4.23, 10.56, 30.07], [2.7, 6.34, 30.01], [-0.92, 2.6, 28.64], [-7.81, 6.82, 28.58], [-4.04, 8.21, 28.44], [-0.6, 0.4, 28.29], [1.18, 3.25, 28.12], [3.0, 4.29, 27.95], [-3.94, 10.75, 26.83], [-6.55, 5.79, 26.87], [-4.98, 8.9, 26.77], [-1.3, 1.2, 26.56], [-6.86, 7.99, 26.54], [-0.03, 3.79, 26.47]], "largest_force_eV_per_A": 0.027}, "notes_on_the_results": {"warnings": ["The joined cell has rearranged, moving an atom of O in BaGeO₃ by 1.7 Å, and another search could end elsewhere."]}, "run_times": ["structure search with the learned potential PET-MAD and D3 (210 atoms): 763 s on 16 vCPUs (AMD EPYC).", "r²SCAN+rVV10 potentials and edges of a bulk crystal in our DFT code, 2 runs (12 to 20 atoms): 6 to 19 s each on 16 vCPUs (AMD EPYC).", "HSE06 band edges of a bulk crystal in our DFT code (20 atoms): 12 s on 60 vCPUs (AMD EPYC).", "HSE06 band edges of a bulk crystal in our DFT code (12 atoms): 7 s on 16 vCPUs (AMD EPYC).", "r²SCAN+rVV10 relaxation of a slab in our DFT code, 3 runs (90 to 210 atoms): 56 to 1,490 s each on 16 vCPUs (AMD EPYC).", "r²SCAN+rVV10 single point of a slab in our DFT code, 3 runs (90 to 210 atoms): 32 to 228 s each on 16 vCPUs (AMD EPYC)."]}